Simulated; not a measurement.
{"material": "amorphous Si₆₆La₂₂Al₁₂ oxynitride with 36% N", "family": "silicate, aluminate and oxynitride glasses", "design": {"Al": 12, "Mg": 0, "Sr": 0, "La": 22, "Y": 0, "Sc": 0, "Ta": 0, "Ti": 0, "nitrogen": 36}, "nominal_atomic_percent": {"Si": 25.87, "La": 8.62, "Al": 4.7, "O": 38.91, "N": 21.89}, "method": "One small cell of this glass, which a learned potential quenched from the melt. r²SCAN in the DFT code relaxed the atoms without spin, in a cell whose volume the potential had set, and HSE06 was run on the result. A gap lies between a cell's highest filled and lowest empty levels at Γ, so tail and defect states count. The formation energy is from the elements' crystals and O₂ and N₂ molecules, with no correction. The quench is many orders of magnitude faster than any real melt's, and the glass has no hydrogen or pores, so a deposited film may be denser or lighter. This composition may crystallise, unmix or lose nitrogen when it is really melted.", "check_against_measurements": "None of these values has been checked against measurements.", "atoms_in_the_cell": {"Al": 4, "La": 7, "N": 17, "O": 31, "Si": 20}, "shows_crystalline_order": false, "formation_energy_ev_per_atom": -2.414, "r2scan_gap_ev": 3.41, "hse06_gap_ev": 4.514, "relaxation": {"converged": true, "steps": 11, "energy_change_ev": -0.147, "largest_force_left_ev_per_angstrom": 0.034}, "structure_from_the_learned_potential": {"cubic_cell_side_angstrom": 10.17, "positions_angstrom": {"Al": [[5.149, 9.421, 2.728], [7.984, 5.347, 1.832], [7.287, 7.988, 1.052], [5.909, 8.474, 8.023]], "La": [[5.478, 4.775, 8.908], [1.8, 5.114, 1.23], [0.74, 9.661, 0.351], [6.986, 0.828, 0.207], [4.091, 4.183, 5.317], [3.232, 1.328, 7.589], [8.597, 5.328, 5.68]], "N": [[6.967, 9.187, 2.419], [0.479, 8.08, 5.93], [8.511, 4.056, 0.623], [4.452, 7.89, 1.885], [5.301, 3.091, 7.283], [5.172, 5.938, 3.724], [7.549, 2.629, 5.291], [2.548, 5.723, 9.01], [4.288, 5.04, 1.297], [7.114, 9.922, 5.088], [4.621, 0.245, 1.188], [7.876, 4.014, 7.911], [9.532, 8.912, 3.567], [0.291, 6.185, 4.03], [5.117, 9.988, 7.233], [4.454, 10.093, 4.261], [6.047, 8.724, 9.873]], "O": [[4.847, 6.986, 8.217], [7.877, 4.581, 3.427], [8.516, 6.17, 9.276], [2.736, 6.028, 5.335], [5.341, 7.985, 5.66], [5.727, 3.122, 3.084], [8.587, 8.695, 10.137], [0.309, 4.34, 8.985], [7.49, 7.325, 4.447], [3.482, 2.723, 1.789], [0.554, 3.295, 1.908], [2.424, 1.129, 10.082], [1.745, 10.011, 4.842], [6.315, 5.572, 6.033], [8.202, 2.182, 2.583], [9.564, 0.533, 5.595], [7.648, 1.333, 7.391], [2.361, 0.616, 2.576], [3.053, 2.069, 4.976], [8.778, 6.897, 1.969], [2.381, 3.585, 7.337], [3.198, 8.407, 9.744], [1.233, 10.119, 7.914], [9.35, 1.355, 0.503], [0.165, 7.91, 8.582], [0.677, 5.583, 6.743], [6.555, 6.294, 1.282], [5.755, 2.929, 0.402], [2.566, 7.922, 7.368], [7.652, 8.044, 7.662], [1.049, 7.552, 1.709]], "Si": [[8.72, 7.717, 8.811], [1.231, 6.54, 5.401], [0.24, 9.459, 4.939], [1.549, 4.809, 7.966], [4.537, 8.812, 0.465], [2.934, 0.683, 4.154], [8.02, 0.977, 5.809], [4.903, 3.506, 1.657], [10.089, 7.367, 2.874], [3.231, 1.2, 1.296], [7.299, 3.056, 3.634], [1.106, 8.611, 7.412], [8.846, 4.532, 9.181], [3.267, 7.175, 8.604], [7.79, 8.889, 3.858], [9.315, 2.73, 1.405], [5.989, 6.714, 4.915], [5.031, 6.329, 2.124], [5.423, 9.64, 5.617], [6.952, 2.847, 7.052]]}}, "structure_relaxed_by_dft": {"cubic_cell_side_angstrom": 10.17, "positions_angstrom": {"Al": [[5.132, 9.398, 2.704], [7.969, 5.365, 1.837], [7.254, 7.999, 1.056], [5.887, 8.422, 7.932]], "La": [[5.572, 4.781, 8.959], [1.786, 5.136, 1.225], [0.702, 9.703, 0.309], [6.863, 0.814, 9.983], [4.105, 4.216, 5.311], [3.197, 1.363, 7.573], [8.621, 5.367, 5.671]], "N": [[6.937, 9.132, 2.457], [0.458, 8.096, 5.934], [8.485, 4.067, 0.629], [4.413, 7.877, 1.861], [5.319, 3.097, 7.329], [5.182, 6.018, 3.781], [7.56, 2.649, 5.302], [2.526, 5.721, 9.004], [4.274, 5.006, 1.394], [7.14, 9.939, 5.101], [4.619, 0.212, 1.113], [7.895, 3.999, 7.913], [9.543, 8.933, 3.565], [0.324, 6.214, 4.002], [5.121, 10.038, 7.266], [4.473, 10.041, 4.275], [6.028, 8.678, 9.828]], "O": [[4.821, 6.947, 8.212], [7.899, 4.611, 3.44], [8.493, 6.155, 9.265], [2.745, 6.051, 5.335], [5.434, 8.006, 5.828], [5.784, 3.131, 3.095], [8.568, 8.678, 10.141], [0.311, 4.338, 8.985], [7.533, 7.341, 4.515], [3.527, 2.655, 1.889], [0.569, 3.247, 1.788], [2.386, 1.178, 10.125], [1.763, 10.007, 4.876], [6.335, 5.575, 6.062], [8.287, 2.204, 2.642], [9.599, 0.574, 5.605], [7.654, 1.346, 7.377], [2.392, 0.558, 2.588], [3.102, 2.043, 4.986], [8.764, 6.909, 1.983], [2.36, 3.597, 7.308], [3.182, 8.399, 9.706], [1.204, 10.09, 7.975], [9.229, 1.351, 0.439], [0.146, 7.876, 8.585], [0.662, 5.591, 6.729], [6.525, 6.29, 1.294], [5.72, 2.899, 0.403], [2.538, 7.902, 7.347], [7.662, 8.04, 7.664], [1.024, 7.59, 1.67]], "Si": [[8.707, 7.703, 8.825], [1.238, 6.555, 5.392], [0.245, 9.477, 4.938], [1.537, 4.813, 7.953], [4.516, 8.775, 0.433], [2.964, 0.658, 4.165], [8.049, 0.994, 5.8], [4.913, 3.467, 1.694], [10.091, 7.394, 2.854], [3.241, 1.172, 1.314], [7.349, 3.081, 3.634], [1.083, 8.593, 7.426], [8.856, 4.524, 9.19], [3.251, 7.164, 8.58], [7.803, 8.894, 3.866], [9.289, 2.701, 1.373], [6.022, 6.75, 4.977], [5.009, 6.336, 2.17], [5.45, 9.671, 5.642], [6.963, 2.869, 7.041]]}}, "run_times": ["a learned potential's quench at 7 K/ps in LAMMPS, 4 melts to a run, 4 runs (398 atoms): 3,497 to 3,609 s each on 4 vCPUs (Intel Xeon).", "a learned potential's quench of 6 small cells in LAMMPS (79 atoms): 204 s on 4 vCPUs (AMD EPYC).", "r²SCAN relaxation, 6 runs (79 to 82 atoms): 32 to 79 s each on 16 vCPUs (AMD EPYC, Intel Xeon).", "r²SCAN single point, 6 runs (79 to 82 atoms): 5 to 22 s each on 16 vCPUs (AMD EPYC, Intel Xeon).", "HSE06 single point, 6 runs (79 to 82 atoms): 11 to 44 s each on 16 vCPUs (AMD EPYC, Intel Xeon)."]}